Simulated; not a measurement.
{"material": "Pm-3m ScPt₃(110) on I-43d Sc₄C₃(110)", "family": "metals on semiconductors and insulators", "design": {"substrate": "Sc4C3", "film": "ScPt3", "fit": 1}, "method": "One abrupt interface between two stoichiometric slabs in vacuum, at 0 K, with the film strained to the substrate. Indices are on the axes of each space group's standard setting. Each crystal was relaxed beforehand in r²SCAN+rVV10 in VASP. The learned potential PET-MAD ranked its faces and endings, and with D3 chose the arrangement, and but for magnetic metals and some other magnets set the film's thinning and inner displacements and each slab's far face, which DFT holds as they are. r²SCAN+rVV10 in our DFT code (PAW, 480 eV, dipole correction) relaxed up to 6 Å on each side of the interface, and the same atoms of each slab alone, for up to three pairs of endings. The values are those of the pair with the highest work of separation less the cost of its two cuts, which is the potential's less what the bare slabs gain in DFT. Band edges are those of the unstrained bulk crystals in HSE06, plus any spin–orbit shift from r²SCAN in VASP, lined up by the atoms' potentials in each slab's middle, and followed to the interface along any field there.", "check_against_measurements": {"summary": "The barriers were compared with published measurements on 249 pairs, whatever face was measured and with a pair's two barriers related by its measured gap, and were 0.45 eV off for electrons and 0.53 for holes (root mean square), with the largest misses on wide gaps. Their differences between two substrates under one metal beat predicting none, though for electrons only narrowly without the gaps of over 5 eV, but those between two metals on one substrate didn't: they were 0.44 eV off against 0.38, though 70% of those measured at 0.2 eV or more had the right sign. The works were compared with those of 62 pairs, mostly from liquid drops on ceramics or glass and then raised by 28% (the median by which the solid metals' calculated surface energies exceed their liquids' measured surface tensions), and were 0.76 J/m² too high on average, most of all on nitrides, SiC and diamond, and their differences were worse than predicting none (1.04 against 0.54 J/m²). The dipole is unchecked. Where two metals' barriers were calculated to differ by 0.65 eV or more, the measured difference was typically a third of that, so a ranking of metals is the calculation's, and may not hold in real contacts. The 25 electron barriers that were calculated at 0.6 eV or less, with 1.5 eV or more for holes, were 0.5 eV too low on average. About a fifth of the library was added after this comparison: most of its magnets, ordered alloys and semimetals, every crystal of over 24 atoms, and those with Pr, Nd or a noble gas. Eleven electron barriers with those metals, seven of them Cr's, were then 0.77 eV off, or 0.43 without Cr on BN, which was 2.2 eV too low. Three more were stopped unfinished.", "properties": {"electron barrier": {"bar": "missed, with an error in a change of substrate of 0.63 eV, against a bar of 0.40 and 1.31 for predicting no change", "least_change_taken_as_resolved": "0.65 eV"}, "hole barrier": {"bar": "missed, with an error in a change of substrate of 0.80 eV, against a bar of 0.40 and 1.71 for predicting no change", "least_change_taken_as_resolved": "0.8 eV"}}, "failed": {"a barrier's change between two metals on one substrate": "an error of 0.44 eV, against a bar of 0.40 and 0.38 for predicting no change", "work of separation": "an error in a change of 1.04 J/m², against a bar of 0.45 and 0.54 for predicting no change"}}, "known_limit": "Against measurements of liquid metals on crystals with a gap, this method's works of separation did worse than predicting no change. They are those of ideal, clean faces, and can be many times the measured ones, above all on diamond, SiC and nitrides.", "warnings": ["Nothing tests how far the two crystals would react in time, or whether this interface could be grown. Other faces, endings or oxygen contents can give very different values."], "caution": "Some of these results are doubtful; see the notes after them.", "substrate": {"formula": "Sc4C3", "space_group": "I-43d", "lattice_lengths_A": [7.194, 7.194, 7.194], "face": "(110)", "cells_in_the_ending": 1, "outer_planes_before_relaxing": "Sc, Sc at 0.5 Å, C at 1.1 Å, C at 1.8 Å (the cut goes through a plane of Sc₂, and leaves it partly filled, with Sc)", "on_the_relaxed_bare_face": "each element's outermost atom lies at a depth of 0.0 Å for Sc and 0.9 Å for C", "hse06_gap_eV": 0.97, "r2scan_rvv10_gap_without_spin_orbit_coupling_eV": 0.53, "spin_orbit_coupling_included": false, "bare_ionisation_energy_eV": 3.18, "bare_electron_affinity_eV": 2.21}, "film": {"formula": "ScPt3", "space_group": "Pm-3m", "lattice_lengths_A": [3.973, 3.973, 3.973], "face": "(110)", "cells_in_the_ending": 1, "outer_planes_before_relaxing": "Pt₂, ScPt at 1.4 Å, Pt₂ at 2.8 Å", "on_the_relaxed_bare_face": "each element's outermost atom lies at a depth of 0.0 Å for Pt and 1.1 Å for Sc", "note": "The lattice lengths are the unstrained crystal's, and the bare levels the strained film's.", "bare_work_function_eV": 4.77}, "fit": "3 cells of ScPt₃(110) on 2 of Sc₄C₃(110), with [1-11] along [001], in 73.2 Å² and 186 atoms; the film is strained by +4.5% and +4.5% in the plane and −2.6% along its normal", "values": {"electron_barrier_eV": 1.19, "hole_barrier_eV": -0.22, "work_of_separation_J_per_m2": 3.85, "shortest_distance_across_A": 1.99, "interface_dipole_eV": 1.38}, "standard_errors": {"work_of_separation_J_per_m2": 0.04, "electron_barrier_eV": 0.22, "hole_barrier_eV": 0.22, "interface_dipole_eV": 0.22, "shortest_distance_across_A": 0.01}, "definitions": {"electron_barrier_eV": "The substrate's conduction edge less the Fermi level.", "hole_barrier_eV": "The Fermi level less the substrate's valence edge.", "work_of_separation_J_per_m2": "The energy to part the interface into two relaxed slabs, with the film still strained.", "shortest_distance_across_A": "The shortest distance between an atom of the substrate and one of the film.", "interface_dipole_eV": "How far joining raises the film's levels against the substrate's, from where a common vacuum level puts them.", "standard_errors": "Rough allowances for tied endings, a field in a slab, charge in r²SCAN's bands or a semimetal's gap on the k-mesh. They aren't statistical, and leave out the method's own error."}, "search": ["the learned potential PET-MAD, with D3's dispersion, relaxed 64 placings of 4 pairs of endings, and has a work of separation of 3.97 J/m² for this one", "Sc₄C₃ ends, before relaxing and in one cell of its face, in Sc, Sc at 0.5 Å, C at 1.1 Å, C at 1.8 Å (the cut goes through a plane of Sc₂, and leaves it partly filled, with Sc)", "ScPt₃ ends, before relaxing and in one cell of its face, in Pt₂, ScPt at 1.4 Å, Pt₂ at 2.8 Å"], "other_endings": ["in the same DFT with Sc₄C₃ ending in Sc, ScC at 0.6 Å, C at 1.3 Å, ScC at 2.0 Å (the cut goes through a plane of Sc₂, and leaves it partly filled, with Sc), which ranks 0.03 J/m² behind: electron barrier 1.15 eV, hole barrier −0.18 eV, dipole +1.46 eV and work of separation 3.77 J/m², with a bare ionisation energy of 3.13 eV for Sc₄C₃ and Pt–C nearest across (its joined cell's furthest atom, of Sc, moved 2.91 Å; less sure, for charge in r²SCAN's own bands, a negative barrier, states deep in a bare slab's gap, a rearranged joined cell and a rearranged bare slab)", "in the same DFT with Sc₄C₃ ending in Sc, ScC at 0.6 Å, C at 1.3 Å, ScC at 2.0 Å (the cut goes through a plane of Sc₂, and leaves it partly filled, with Sc) and ScPt₃ ending in ScPt, Pt₂ at 1.4 Å, ScPt at 2.8 Å, which ranks 0.89 J/m² behind: electron barrier 0.99 eV, hole barrier −0.02 eV, dipole +0.67 eV and work of separation 2.91 J/m², with a bare ionisation energy of 3.13 eV for Sc₄C₃, a bare work function of 3.83 eV for ScPt₃ and Sc–C nearest across (its joined cell's furthest atom, of Sc, moved 2.22 Å; less sure, for charge in r²SCAN's own bands, a negative barrier, states deep in a bare slab's gap, a rearranged joined cell and a rearranged bare slab)", "another pair of endings ties with the first, in this ranking or in the potential's alone, so its values could have come first"], "bonding": "shortest distance across 1.99 Å (Pt–C, the film's atom first); contacts within 1.17 times their covalent radii and 0.7 Å of both atoms' shortest: Pt–C 9.6 per nm² at 1.99–2.27 Å, Pt–Sc 21.9 per nm² at 2.59–3.23 Å, Sc–C 1.4 per nm² at 2.61 Å, Sc–Sc 1.4 per nm² at 3.18 Å", "structure": {"cell_A": [[4.153, 5.874, 0.0], [-8.307, 5.874, 0.0], [0.0, 0.0, 50.4]], "symbols": "Sc Sc C C C Sc Sc Sc Sc C C C Sc Sc Sc Sc C C C Sc Sc Sc Sc C C C Sc Sc Sc Sc C C C Sc Sc Sc Sc C C C Sc Sc Sc Sc C C C Sc Sc Sc Sc C C C Sc Sc Sc Sc C C C Sc Sc Sc Sc C C C Sc Sc Sc Sc C C C Sc Sc Sc Sc C C C Sc Sc Sc Sc C C C Sc Sc Sc Sc C C C Sc Sc Sc Sc C C C Sc Sc Sc Sc C C C Sc Sc Sc Sc C C C Sc Sc Sc Sc C C C Sc Sc Sc Pt Pt Pt Sc Pt Pt Pt Sc Pt Pt Pt Sc Pt Pt Pt Sc Pt Pt Pt Sc Pt Pt Pt Sc Pt Pt Pt Sc Pt Pt Pt Sc Pt Pt Pt Sc Pt Pt Pt Sc Pt Pt Pt Sc Pt Pt Pt Sc Pt Pt Pt Sc Pt Pt Pt Sc Pt Pt Pt", "substrate_atoms": 126, "positions_from_the_learned_potential_A": [[1.48, 2.6, 7.2], [-4.03, 6.43, 7.5], [-0.37, 2.0, 7.93], [-5.68, 7.38, 8.6], [2.66, 4.79, 9.01], [-7.93, 6.17, 9.26], [-3.72, 8.85, 9.49], [1.46, 3.02, 9.9], [-4.98, 6.1, 10.3], [-0.54, 4.74, 10.52], [-0.53, 1.44, 11.04], [-5.76, 8.48, 11.76], [-4.92, 10.56, 11.8], [0.21, 3.8, 12.36], [-7.07, 6.74, 12.31], [-3.94, 7.64, 12.82], [1.56, 5.51, 12.94], [-1.56, 4.41, 13.58], [0.52, 1.84, 14.22], [2.29, 3.23, 14.34], [-5.82, 5.87, 14.85], [-2.7, 5.87, 14.85], [-0.83, 3.23, 15.36], [-4.67, 7.71, 15.49], [1.56, 4.41, 16.12], [-1.56, 5.51, 16.76], [1.25, 1.76, 16.88], [-3.94, 6.75, 17.39], [-4.98, 9.69, 17.39], [0.21, 4.7, 17.91], [-0.52, 2.57, 18.03], [-5.71, 7.34, 18.67], [2.6, 4.77, 19.3], [0.21, 0.29, 19.43], [-3.74, 8.81, 19.94], [1.45, 2.94, 19.94], [-4.98, 6.17, 20.45], [-0.52, 4.77, 20.57], [-0.52, 1.47, 21.21], [-5.71, 8.44, 21.85], [3.32, 4.7, 21.97], [0.21, 3.82, 22.48], [-7.06, 6.75, 22.48], [-3.94, 7.64, 22.99], [1.56, 5.51, 23.12], [-1.56, 4.41, 23.75], [0.52, 1.84, 24.39], [2.26, 3.23, 24.52], [-5.82, 5.84, 25.05], [-2.68, 5.84, 25.01], [-0.84, 3.24, 25.58], [-4.73, 7.73, 25.73], [1.57, 4.42, 26.27], [-1.5, 5.5, 26.85], [-7.03, 7.57, 27.09], [-3.82, 6.65, 27.51], [-4.94, 9.74, 27.46], [0.26, 4.74, 28.1], [-0.52, 2.69, 27.83], [-5.55, 6.93, 28.96], [2.27, 4.83, 29.32], [-0.2, 2.29, 29.89], [-4.08, 8.35, 30.0], [-0.6, 8.47, 7.2], [2.2, 6.43, 7.5], [-2.45, 7.87, 7.93], [0.55, 7.38, 8.6], [-3.57, 4.79, 9.01], [-1.7, 6.17, 9.26], [-1.64, 2.98, 9.49], [-0.61, 8.9, 9.9], [1.25, 6.1, 10.3], [-2.61, 10.61, 10.52], [-2.6, 7.32, 11.04], [-3.68, 2.61, 11.76], [-2.84, 4.69, 11.8], [-1.87, 9.67, 12.36], [-0.84, 6.74, 12.31], [-1.87, 1.76, 12.82], [-4.67, 5.51, 12.94], [-3.63, 10.28, 13.58], [-1.56, 7.71, 14.22], [-3.94, 3.23, 14.34], [0.41, 5.87, 14.85], [3.53, 5.87, 14.85], [-2.91, 9.11, 15.36], [-2.6, 1.84, 15.49], [-4.67, 4.41, 16.12], [-3.63, 11.38, 16.76], [-0.83, 7.64, 16.88], [2.29, 6.75, 17.39], [-2.91, 3.82, 17.39], [-6.02, 4.7, 17.91], [-2.6, 8.44, 18.03], [0.52, 7.34, 18.67], [-3.63, 4.77, 19.3], [-1.87, 6.17, 19.43], [-1.66, 2.94, 19.94], [-0.63, 8.81, 19.94], [1.25, 6.17, 20.45], [-2.6, 10.65, 20.57], [-2.6, 7.34, 21.21], [-3.63, 2.57, 21.85], [-2.91, 4.7, 21.97], [-1.87, 9.69, 22.48], [-0.83, 6.75, 22.48], [-1.87, 1.76, 22.99], [-4.67, 5.51, 23.12], [-3.63, 10.28, 23.75], [-1.56, 7.71, 24.39], [-3.93, 3.21, 24.6], [0.38, 5.86, 25.04], [3.48, 5.9, 24.96], [-2.92, 9.09, 25.53], [1.59, 7.64, 25.6], [-4.62, 4.43, 26.37], [-3.63, 11.35, 26.71], [-0.83, 7.65, 27.15], [2.36, 6.76, 27.58], [-2.76, 3.82, 27.92], [-6.22, 4.75, 28.06], [-2.71, 8.49, 28.14], [0.7, 7.64, 28.84], [-6.38, 4.74, 30.58], [-1.02, 8.56, 30.06], [1.4, 6.61, 30.73], [-4.5, 4.89, 43.2], [-0.36, 7.83, 43.07], [-2.43, 6.32, 42.11], [-2.43, 3.46, 42.1], [-0.36, 7.82, 40.55], [-4.51, 4.89, 40.62], [-2.43, 3.43, 39.25], [-2.43, 6.35, 39.25], [-4.51, 4.89, 37.89], [-0.36, 7.83, 37.89], [-2.43, 6.36, 36.52], [-2.43, 3.42, 36.52], [-0.33, 7.79, 35.22], [-4.51, 4.9, 35.16], [-2.48, 3.39, 33.8], [-2.42, 6.38, 33.84], [-4.67, 4.85, 32.51], [-0.34, 7.77, 32.53], [-4.3, 5.34, 29.86], [-2.56, 3.53, 30.99], [-0.35, 4.89, 43.2], [-0.36, 1.95, 43.07], [1.72, 6.32, 42.11], [1.72, 3.46, 42.1], [-0.36, 1.95, 40.55], [-0.36, 4.89, 40.62], [1.72, 3.43, 39.25], [1.72, 6.35, 39.25], [-0.36, 4.89, 37.89], [-0.36, 1.95, 37.89], [1.72, 6.36, 36.52], [1.72, 3.42, 36.52], [-0.38, 1.96, 35.18], [-0.33, 4.87, 35.15], [1.75, 3.43, 33.75], [1.77, 6.26, 33.67], [-0.52, 4.81, 32.49], [-0.42, 1.98, 32.45], [-4.2, 11.22, 29.89], [1.61, 3.81, 30.99], [-4.5, 10.76, 43.2], [-4.51, 7.83, 43.07], [-6.58, 6.32, 42.11], [-2.43, 9.33, 42.1], [-4.51, 7.82, 40.55], [-4.51, 10.77, 40.62], [-2.43, 9.31, 39.25], [-6.59, 6.35, 39.25], [-4.51, 10.76, 37.89], [-4.51, 7.83, 37.89], [-6.59, 6.36, 36.52], [-2.43, 9.29, 36.52], [-4.55, 7.85, 35.23], [-4.51, 10.78, 35.19], [-2.41, 9.29, 33.81], [-6.6, 6.42, 33.78], [-4.33, 10.75, 32.54], [-4.42, 7.89, 32.56], [-6.38, 6.81, 31.02], [-2.3, 6.44, 31.15]], "relaxed_positions_A": [[1.48, 2.6, 7.2], [-4.03, 6.43, 7.5], [-0.37, 2.0, 7.93], [-5.68, 7.38, 8.6], [2.66, 4.79, 9.01], [-7.93, 6.17, 9.26], [-3.72, 8.85, 9.49], [1.46, 3.02, 9.9], [-4.98, 6.1, 10.3], [-0.54, 4.74, 10.52], [-0.53, 1.44, 11.04], [-5.76, 8.48, 11.76], [-4.92, 10.56, 11.8], [0.21, 3.8, 12.36], [-7.07, 6.74, 12.31], [-3.94, 7.64, 12.82], [1.56, 5.51, 12.94], [-1.56, 4.41, 13.58], [0.52, 1.84, 14.22], [2.29, 3.23, 14.34], [-5.82, 5.87, 14.85], [-2.7, 5.87, 14.85], [-0.83, 3.23, 15.36], [-4.67, 7.71, 15.49], [1.56, 4.41, 16.12], [-1.56, 5.51, 16.76], [1.25, 1.76, 16.88], [-3.94, 6.75, 17.39], [-4.98, 9.69, 17.39], [0.21, 4.7, 17.91], [-0.52, 2.57, 18.03], [-5.71, 7.34, 18.67], [2.6, 4.77, 19.3], [0.21, 0.29, 19.43], [-3.74, 8.81, 19.94], [1.45, 2.94, 19.94], [-4.98, 6.17, 20.45], [-0.52, 4.77, 20.57], [-0.52, 1.47, 21.21], [-5.71, 8.44, 21.85], [3.32, 4.7, 21.97], [0.21, 3.82, 22.48], [-7.06, 6.75, 22.48], [-3.94, 7.64, 22.99], [1.56, 5.51, 23.12], [-1.56, 4.41, 23.75], [0.52, 1.84, 24.39], [2.26, 3.22, 24.53], [-5.81, 5.86, 25.05], [-2.67, 5.84, 25.01], [-0.84, 3.22, 25.58], [-4.72, 7.74, 25.74], [1.57, 4.41, 26.29], [-1.51, 5.51, 26.86], [-7.04, 7.57, 27.15], [-3.8, 6.67, 27.51], [-4.95, 9.71, 27.48], [0.25, 4.75, 28.08], [-0.56, 2.7, 27.88], [-5.51, 6.97, 28.95], [2.26, 4.89, 29.32], [-0.28, 2.35, 29.94], [-4.03, 8.29, 30.02], [-0.6, 8.47, 7.2], [2.2, 6.43, 7.5], [-2.45, 7.87, 7.93], [0.55, 7.38, 8.6], [-3.57, 4.79, 9.01], [-1.7, 6.17, 9.26], [-1.64, 2.98, 9.49], [-0.61, 8.9, 9.9], [1.25, 6.1, 10.3], [-2.61, 10.61, 10.52], [-2.6, 7.32, 11.04], [-3.68, 2.61, 11.76], [-2.84, 4.69, 11.8], [-1.87, 9.67, 12.36], [-0.84, 6.74, 12.31], [-1.87, 1.76, 12.82], [-4.67, 5.51, 12.94], [-3.63, 10.28, 13.58], [-1.56, 7.71, 14.22], [-3.94, 3.23, 14.34], [0.41, 5.87, 14.85], [3.53, 5.87, 14.85], [-2.91, 9.11, 15.36], [-2.6, 1.84, 15.49], [-4.67, 4.41, 16.12], [-3.63, 11.38, 16.76], [-0.83, 7.64, 16.88], [2.29, 6.75, 17.39], [-2.91, 3.82, 17.39], [-6.02, 4.7, 17.91], [-2.6, 8.44, 18.03], [0.52, 7.34, 18.67], [-3.63, 4.77, 19.3], [-1.87, 6.17, 19.43], [-1.66, 2.94, 19.94], [-0.63, 8.81, 19.94], [1.25, 6.17, 20.45], [-2.6, 10.65, 20.57], [-2.6, 7.34, 21.21], [-3.63, 2.57, 21.85], [-2.91, 4.7, 21.97], [-1.87, 9.69, 22.48], [-0.83, 6.75, 22.48], [-1.87, 1.76, 22.99], [-4.67, 5.51, 23.12], [-3.63, 10.28, 23.75], [-1.56, 7.71, 24.39], [-3.93, 3.22, 24.58], [0.39, 5.86, 25.04], [3.5, 5.89, 24.97], [-2.93, 9.09, 25.51], [1.56, 7.66, 25.66], [-4.6, 4.43, 26.39], [-3.63, 11.34, 26.76], [-0.81, 7.65, 27.09], [2.34, 6.74, 27.59], [-2.75, 3.78, 27.85], [-6.18, 4.74, 28.04], [-2.67, 8.49, 28.2], [0.63, 7.54, 28.85], [-6.35, 4.83, 30.55], [-1.02, 8.5, 30.02], [1.37, 6.63, 30.73], [-4.49, 4.93, 43.22], [-0.34, 7.86, 43.09], [-2.41, 6.36, 42.13], [-2.42, 3.49, 42.12], [-0.34, 7.86, 40.57], [-4.49, 4.93, 40.64], [-2.42, 3.47, 39.27], [-2.42, 6.39, 39.27], [-4.5, 4.93, 37.91], [-0.34, 7.86, 37.91], [-2.42, 6.39, 36.54], [-2.42, 3.46, 36.54], [-0.32, 7.84, 35.25], [-4.5, 4.92, 35.18], [-2.48, 3.41, 33.82], [-2.4, 6.41, 33.84], [-4.66, 4.89, 32.54], [-0.33, 7.78, 32.53], [-4.29, 5.31, 29.91], [-2.59, 3.55, 31.07], [-0.34, 4.93, 43.22], [-0.34, 1.99, 43.09], [1.74, 6.36, 42.13], [1.74, 3.49, 42.12], [-0.34, 1.99, 40.57], [-0.34, 4.93, 40.64], [1.73, 3.47, 39.27], [1.73, 6.39, 39.27], [-0.34, 4.93, 37.91], [-0.34, 1.99, 37.91], [1.73, 6.39, 36.54], [1.73, 3.46, 36.54], [-0.36, 2.0, 35.21], [-0.33, 4.92, 35.18], [1.76, 3.48, 33.74], [1.76, 6.29, 33.71], [-0.45, 4.76, 32.54], [-0.4, 1.95, 32.49], [-4.2, 11.22, 29.9], [1.64, 3.81, 30.92], [-4.49, 10.8, 43.22], [-4.49, 7.86, 43.09], [-6.57, 6.36, 42.13], [-2.42, 9.37, 42.12], [-4.49, 7.86, 40.57], [-4.49, 10.8, 40.64], [-2.42, 9.34, 39.27], [-6.57, 6.39, 39.27], [-4.5, 10.8, 37.91], [-4.5, 7.86, 37.91], [-6.57, 6.39, 36.54], [-2.42, 9.33, 36.54], [-4.52, 7.86, 35.25], [-4.5, 10.8, 35.2], [-2.42, 9.3, 33.81], [-6.62, 6.44, 33.8], [-4.34, 10.79, 32.54], [-4.43, 7.89, 32.58], [-6.4, 6.84, 31.02], [-2.25, 6.38, 31.16]], "largest_force_eV_per_A": 0.036}, "notes_on_the_results": {"warnings": ["Alone, the slab of Sc₄C₃ carries a field, by which its bare levels were moved 0.42 eV.", "Alone, the slab of Sc₄C₃ has states deep in its gap, as a face that isn't fully reconstructed does. Its bare levels, the dipole and the work may therefore be far from a real surface's, and so may the line-up where the crystals hardly bond.", "The Fermi level has reached r²SCAN's own valence band, whose carriers hold it back, so the barriers are less sure. The edges are read just behind the relaxed atoms.", "A negative barrier's size isn't reliable, since the edges were corrected after the charge had settled, and the k-mesh misses the band's extremum. It means that there is little or no barrier, and that the other is about the gap.", "The joined cell has rearranged, moving an atom of C in Sc₄C₃ by 2.9 Å and an atom of Pt in ScPt₃ by 3.0 Å, and another search could end elsewhere.", "The crystals have begun to react or mix, and the values include that. These atoms have lost at least half of their shortest bonds to their own crystal, and are bonded to the other: 1 Sc of Sc₄C₃ (from C to Pt) and 1 Pt of ScPt₃ (from Pt to C).", "Alone, the slab of Sc₄C₃ has rearranged, moving an atom of C by 3.3 Å, much as in the joined cell. Its bare levels are that slab's, and the work is measured against it."]}, "run_times": ["structure search with the learned potential PET-MAD and D3 (186 atoms): 791 s on 16 vCPUs (AMD EPYC).", "r²SCAN+rVV10 potentials and edges of a bulk crystal in our DFT code (14 atoms): 11 s on 16 vCPUs (Intel Xeon).", "HSE06 band edges of a bulk crystal in our DFT code (14 atoms): 14 s on 16 vCPUs (AMD EPYC).", "r²SCAN+rVV10 relaxation of a slab in our DFT code, 7 runs (60 to 186 atoms): 68 to 2,736 s each on 16 vCPUs (Intel Xeon).", "r²SCAN+rVV10 single point of a slab in our DFT code, 3 runs (186 atoms): 590 to 1,286 s each on 60 vCPUs (AMD EPYC, Intel Xeon).", "r²SCAN+rVV10 single point of a slab in our DFT code, 3 runs (60 to 126 atoms): 149 to 444 s each on 16 vCPUs (Intel Xeon).", "r²SCAN+rVV10 relaxation of a slab in our DFT code (126 atoms): 3,846 s on 16 vCPUs (Intel Xeon).", "r²SCAN+rVV10 single point of a slab in our DFT code (126 atoms): 1,905 s on 16 vCPUs (Intel Xeon)."]}